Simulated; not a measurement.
{"series": "Selective deposition: Ru(EtCp)₂ [bis(ethylcyclopentadienyl)ruthenium] on a layer of each inhibitor on bare Mo(110)", "what_changes": "the inhibitor", "about": "These values are gathered from the members' own records, and the series may have further members that aren't given here. A pair of members is compared in the methods that have both. The methods disagree on it if two put it in opposite orders, each by more than any stated margin, and it's otherwise too close to tell if one is within that margin. Signs are counted likewise. A percentage is null where the mean size is within the margin. Agreement between methods doesn't show that they're right.", "quantities": [{"quantity": "the whole precursor's adsorption energy on the full layer, in eV", "methods_and_checks": ["Plane-wave PAW DFT on slabs in the DFT code. Learned potentials proposed the structures, r²SCAN+rVV10 converged them, and any other method is a single point on those. Energies have no zero-point terms. Each member has the fastest of its searched reactions, by transition-state theory at 250 °C and 10 Pa, so the sort can change along the series. A product can fall back until its by-product leaves, or until a further step uses it up, which is assumed to take a second. An H atom that splits off an arriving molecule on a metal is assumed not to return. The layer is one packing in a small periodic cell, on an ideal slab, and a missing molecule repeats in every cell. A real layer has a range of gaps, and boundaries and dirt, and can spread aside to make room. A co-reactant can also change it, as by hydrolysing a silane's remaining ligands. So these numbers don't say whether a real film grows. No barrier in a layer has been checked against a measurement. Forty cases on layers were searched again, from another seed and with twice the effort. In r²SCAN+rVV10, 76 bound states moved by 0.06 eV on average (5% of the binding), and three were lower by 0.2 to 0.9 eV. 126 reactions' tops moved by 0.15 eV (13% of their mean distance from the gas's level): 12 were lower by 0.2 to 1.3 eV, and 14 higher by 0.2 to 1.0. So the fastest rate at 250 °C moved over a hundredfold on 17 of 75 faces. Both searches share their potentials and their rules for sites, and can miss the same path. These are calculated steps on ideal slabs, and no forecast of whether or where a film grows, even where the methods agree. A rule that we built on such steps called 22 of 50 published cases of selective deposition rightly (44%), where always saying “no selectivity” gets 25."], "members": [{"member": "AcOH [acetic acid]", "r²SCAN+rVV10": -1.03, "rev-vdW-DF2": -0.88, "optB88-vdW": -1.19}, {"member": "BuSH [butanethiol]", "r²SCAN+rVV10": -0.52, "rev-vdW-DF2": -0.44, "optB88-vdW": -0.66}, {"member": "EtOH [ethanol]", "r²SCAN+rVV10": -0.69, "rev-vdW-DF2": -0.59, "optB88-vdW": -0.84}, {"member": "Hacac [acetylacetone (enol)]", "r²SCAN+rVV10": -0.68, "rev-vdW-DF2": -0.57, "optB88-vdW": -0.81}, {"member": "Si(nPr)(OMe)₃ [trimethoxy(propyl)silane]", "r²SCAN+rVV10": -0.79, "rev-vdW-DF2": -0.69, "optB88-vdW": -0.98}, {"member": "SiMe₂(NMe₂)₂ [bis(dimethylamino)dimethylsilane]", "r²SCAN+rVV10": -0.79, "rev-vdW-DF2": -0.68, "optB88-vdW": -1.0}, {"member": "SiMe₃(NMe₂) [(dimethylamino)trimethylsilane]", "r²SCAN+rVV10": -0.78, "rev-vdW-DF2": -0.67, "optB88-vdW": -0.95}, {"member": "aniline", "r²SCAN+rVV10": -0.81, "rev-vdW-DF2": -0.69, "optB88-vdW": -0.89}, {"member": "butanal", "r²SCAN+rVV10": -0.61, "rev-vdW-DF2": -0.54, "optB88-vdW": -0.78}, {"member": "hexyne [3-hexyne]", "r²SCAN+rVV10": -0.81, "rev-vdW-DF2": -0.7, "optB88-vdW": -0.98}, {"member": "pyridine", "r²SCAN+rVV10": -0.78, "rev-vdW-DF2": -0.66, "optB88-vdW": -0.93}]}, {"quantity": "the energy of the fastest reaction's top on the full layer, from the reactants, in eV", "methods_and_checks": ["Plane-wave PAW DFT on slabs in the DFT code. Learned potentials proposed the structures, r²SCAN+rVV10 converged them, and any other method is a single point on those. Energies have no zero-point terms. Each member has the fastest of its searched reactions, by transition-state theory at 250 °C and 10 Pa, so the sort can change along the series. A product can fall back until its by-product leaves, or until a further step uses it up, which is assumed to take a second. An H atom that splits off an arriving molecule on a metal is assumed not to return. The layer is one packing in a small periodic cell, on an ideal slab, and a missing molecule repeats in every cell. A real layer has a range of gaps, and boundaries and dirt, and can spread aside to make room. A co-reactant can also change it, as by hydrolysing a silane's remaining ligands. So these numbers don't say whether a real film grows. No barrier in a layer has been checked against a measurement. Forty cases on layers were searched again, from another seed and with twice the effort. In r²SCAN+rVV10, 76 bound states moved by 0.06 eV on average (5% of the binding), and three were lower by 0.2 to 0.9 eV. 126 reactions' tops moved by 0.15 eV (13% of their mean distance from the gas's level): 12 were lower by 0.2 to 1.3 eV, and 14 higher by 0.2 to 1.0. So the fastest rate at 250 °C moved over a hundredfold on 17 of 75 faces. Both searches share their potentials and their rules for sites, and can miss the same path. These are calculated steps on ideal slabs, and no forecast of whether or where a film grows, even where the methods agree. A rule that we built on such steps called 22 of 50 published cases of selective deposition rightly (44%), where always saying “no selectivity” gets 25."], "members": [{"member": "AcOH [acetic acid]", "note": "Ru(EtCp)₂ → C₁₄H₁₇Ru* + H*, by C–H scission.", "r²SCAN+rVV10": 0.72, "rev-vdW-DF2": 0.94, "optB88-vdW": 0.75}, {"member": "BuSH [butanethiol]", "note": "Ru(EtCp)₂ → C₁₄H₁₇Ru* + H*, by C–H scission. Its top is a constrained structure, and no saddle. Somewhere on its path inhibitors have moved across the face, with no barrier calculated for that.", "r²SCAN+rVV10": 4.16, "rev-vdW-DF2": 4.45, "optB88-vdW": 4.26}, {"member": "EtOH [ethanol]", "note": "Ru(EtCp)₂ → C₁₄H₁₇Ru* + H*, by C–H scission.", "r²SCAN+rVV10": 0.68, "rev-vdW-DF2": 0.87, "optB88-vdW": 0.7}, {"member": "Hacac [acetylacetone (enol)]", "note": "Ru(EtCp)₂ → C₁₄H₁₇Ru* + H*, by C–H scission.", "r²SCAN+rVV10": 2.0, "rev-vdW-DF2": 2.15, "optB88-vdW": 1.92}, {"member": "Si(nPr)(OMe)₃ [trimethoxy(propyl)silane]", "note": "Ru(EtCp)₂ → C₁₄H₁₇Ru* + H*, by C–H scission.", "r²SCAN+rVV10": 0.27, "rev-vdW-DF2": 0.47, "optB88-vdW": 0.29}, {"member": "SiMe₂(NMe₂)₂ [bis(dimethylamino)dimethylsilane]", "note": "Ru(EtCp)₂ → C₁₄H₁₇Ru* + H*, by C–H scission. Somewhere on its path inhibitors have moved across the face, with no barrier calculated for that.", "r²SCAN+rVV10": 0.33, "rev-vdW-DF2": 0.47, "optB88-vdW": 0.23}, {"member": "SiMe₃(NMe₂) [(dimethylamino)trimethylsilane]", "note": "Ru(EtCp)₂ → C₁₄H₁₇Ru* + H*, by C–H scission. Somewhere on its path inhibitors have moved across the face, with no barrier calculated for that.", "r²SCAN+rVV10": 0.58, "rev-vdW-DF2": 0.81, "optB88-vdW": 0.63}, {"member": "aniline", "note": "Ru(EtCp)₂ → C₁₄H₁₇Ru* + H*, by C–H scission, where the product has changes beyond this equation (1 C–H bond formed with the surface's H). Its product has no bond to the surface, and may desorb. Somewhere on its path other bonds changed too, or an inhibitor was pushed up.", "r²SCAN+rVV10": 1.8, "rev-vdW-DF2": 1.91, "optB88-vdW": 1.74}, {"member": "butanal", "note": "Ru(EtCp)₂ → C₁₄H₁₇Ru* + H*, by C–H scission. Somewhere on its path inhibitors have moved across the face, with no barrier calculated for that.", "r²SCAN+rVV10": 2.31, "rev-vdW-DF2": 2.67, "optB88-vdW": 2.44}, {"member": "hexyne [3-hexyne]", "note": "Ru(EtCp)₂ → C₁₄H₁₇Ru* + H*, by C–H scission. Somewhere on its path inhibitors have moved across the face, with no barrier calculated for that.", "r²SCAN+rVV10": 1.31, "rev-vdW-DF2": 1.48, "optB88-vdW": 1.24}, {"member": "pyridine", "note": "Ru(EtCp)₂ → C₁₄H₁₇Ru* + H*, by C–H scission. Somewhere on its path inhibitors have moved across the face, with no barrier calculated for that.", "r²SCAN+rVV10": 1.24, "rev-vdW-DF2": 1.31, "optB88-vdW": 1.16}]}, {"quantity": "the whole precursor's adsorption energy on the layer with one molecule missing, in eV", "methods_and_checks": ["Plane-wave PAW DFT on slabs in the DFT code. Learned potentials proposed the structures, r²SCAN+rVV10 converged them, and any other method is a single point on those. Energies have no zero-point terms. Each member has the fastest of its searched reactions, by transition-state theory at 250 °C and 10 Pa, so the sort can change along the series. A product can fall back until its by-product leaves, or until a further step uses it up, which is assumed to take a second. An H atom that splits off an arriving molecule on a metal is assumed not to return. The layer is one packing in a small periodic cell, on an ideal slab, and a missing molecule repeats in every cell. A real layer has a range of gaps, and boundaries and dirt, and can spread aside to make room. A co-reactant can also change it, as by hydrolysing a silane's remaining ligands. So these numbers don't say whether a real film grows. No barrier in a layer has been checked against a measurement. Forty cases on layers were searched again, from another seed and with twice the effort. In r²SCAN+rVV10, 76 bound states moved by 0.06 eV on average (5% of the binding), and three were lower by 0.2 to 0.9 eV. 126 reactions' tops moved by 0.15 eV (13% of their mean distance from the gas's level): 12 were lower by 0.2 to 1.3 eV, and 14 higher by 0.2 to 1.0. So the fastest rate at 250 °C moved over a hundredfold on 17 of 75 faces. Both searches share their potentials and their rules for sites, and can miss the same path. These are calculated steps on ideal slabs, and no forecast of whether or where a film grows, even where the methods agree. A rule that we built on such steps called 22 of 50 published cases of selective deposition rightly (44%), where always saying “no selectivity” gets 25."], "members": [{"member": "AcOH [acetic acid]", "r²SCAN+rVV10": -1.06, "rev-vdW-DF2": -0.92, "optB88-vdW": -1.24}, {"member": "BuSH [butanethiol]", "r²SCAN+rVV10": -0.69, "rev-vdW-DF2": -0.62, "optB88-vdW": -0.87}, {"member": "EtOH [ethanol]", "r²SCAN+rVV10": -0.73, "rev-vdW-DF2": -0.58, "optB88-vdW": -0.81}, {"member": "Hacac [acetylacetone (enol)]", "r²SCAN+rVV10": -0.86, "rev-vdW-DF2": -0.73, "optB88-vdW": -0.98}, {"member": "Si(nPr)(OMe)₃ [trimethoxy(propyl)silane]", "r²SCAN+rVV10": -1.77, "rev-vdW-DF2": -1.5, "optB88-vdW": -1.78}, {"member": "SiMe₂(NMe₂)₂ [bis(dimethylamino)dimethylsilane]", "r²SCAN+rVV10": -2.11, "rev-vdW-DF2": -1.87, "optB88-vdW": -2.05}, {"member": "SiMe₃(NMe₂) [(dimethylamino)trimethylsilane]", "r²SCAN+rVV10": -2.68, "rev-vdW-DF2": -2.48, "optB88-vdW": -2.69}, {"member": "aniline", "r²SCAN+rVV10": -1.02, "rev-vdW-DF2": -0.75, "optB88-vdW": -0.92}, {"member": "butanal", "r²SCAN+rVV10": -0.7, "rev-vdW-DF2": -0.61, "optB88-vdW": -0.91}, {"member": "hexyne [3-hexyne]", "r²SCAN+rVV10": -0.72, "rev-vdW-DF2": -0.62, "optB88-vdW": -0.87}, {"member": "pyridine", "r²SCAN+rVV10": -0.86, "rev-vdW-DF2": -0.8, "optB88-vdW": -1.1}]}, {"quantity": "the energy of the fastest reaction's top on the layer with one molecule missing, from the reactants, in eV", "methods_and_checks": ["Plane-wave PAW DFT on slabs in the DFT code. Learned potentials proposed the structures, r²SCAN+rVV10 converged them, and any other method is a single point on those. Energies have no zero-point terms. Each member has the fastest of its searched reactions, by transition-state theory at 250 °C and 10 Pa, so the sort can change along the series. A product can fall back until its by-product leaves, or until a further step uses it up, which is assumed to take a second. An H atom that splits off an arriving molecule on a metal is assumed not to return. The layer is one packing in a small periodic cell, on an ideal slab, and a missing molecule repeats in every cell. A real layer has a range of gaps, and boundaries and dirt, and can spread aside to make room. A co-reactant can also change it, as by hydrolysing a silane's remaining ligands. So these numbers don't say whether a real film grows. No barrier in a layer has been checked against a measurement. Forty cases on layers were searched again, from another seed and with twice the effort. In r²SCAN+rVV10, 76 bound states moved by 0.06 eV on average (5% of the binding), and three were lower by 0.2 to 0.9 eV. 126 reactions' tops moved by 0.15 eV (13% of their mean distance from the gas's level): 12 were lower by 0.2 to 1.3 eV, and 14 higher by 0.2 to 1.0. So the fastest rate at 250 °C moved over a hundredfold on 17 of 75 faces. Both searches share their potentials and their rules for sites, and can miss the same path. These are calculated steps on ideal slabs, and no forecast of whether or where a film grows, even where the methods agree. A rule that we built on such steps called 22 of 50 published cases of selective deposition rightly (44%), where always saying “no selectivity” gets 25."], "members": [{"member": "AcOH [acetic acid]", "note": "Ru(EtCp)₂ → C₁₄H₁₇Ru* + H*, by C–H scission.", "r²SCAN+rVV10": -0.03, "rev-vdW-DF2": 0.16, "optB88-vdW": -0.04}, {"member": "BuSH [butanethiol]", "note": "Ru(EtCp)₂ → C₁₄H₁₇Ru* + H*, by C–H scission. Somewhere on its path inhibitors have moved across the face, with no barrier calculated for that.", "r²SCAN+rVV10": 1.15, "rev-vdW-DF2": 1.26, "optB88-vdW": 0.94}, {"member": "EtOH [ethanol]", "note": "Ru(EtCp)₂ → C₁₄H₁₇Ru* + H*, by C–H scission.", "r²SCAN+rVV10": 0.5, "rev-vdW-DF2": 0.64, "optB88-vdW": 0.47}, {"member": "Hacac [acetylacetone (enol)]", "note": "Ru(EtCp)₂ → C₁₄H₁₇Ru* + H*, by C–H scission.", "r²SCAN+rVV10": 0.78, "rev-vdW-DF2": 1.0, "optB88-vdW": 0.79}, {"member": "Si(nPr)(OMe)₃ [trimethoxy(propyl)silane]", "note": "Ru(EtCp)₂ → C₁₄H₁₇Ru* + H*, by C–H scission.", "r²SCAN+rVV10": -1.73, "rev-vdW-DF2": -1.47, "optB88-vdW": -1.73}, {"member": "SiMe₂(NMe₂)₂ [bis(dimethylamino)dimethylsilane]", "note": "Ru(EtCp)₂ → C₁₄H₁₇Ru* + H*, by C–H scission. Somewhere on its path inhibitors have moved across the face, with no barrier calculated for that.", "r²SCAN+rVV10": -2.15, "rev-vdW-DF2": -1.97, "optB88-vdW": -2.13}, {"member": "SiMe₃(NMe₂) [(dimethylamino)trimethylsilane]", "note": "Ru(EtCp)₂ → C₁₄H₁₇Ru* + H*, by C–H scission.", "r²SCAN+rVV10": -2.4, "rev-vdW-DF2": -2.2, "optB88-vdW": -2.37}, {"member": "aniline", "note": "Ru(EtCp)₂ → C₁₄H₁₇Ru* + H*, by C–H scission.", "r²SCAN+rVV10": -0.9, "rev-vdW-DF2": -0.62, "optB88-vdW": -0.73}, {"member": "butanal", "note": "Ru(EtCp)₂ → C₁₄H₁₇Ru* + H*, by C–H scission.", "r²SCAN+rVV10": 1.25, "rev-vdW-DF2": 1.45, "optB88-vdW": 1.18}, {"member": "hexyne [3-hexyne]", "note": "Ru(EtCp)₂ → C₁₄H₁₇Ru* + H*, by C–H scission.", "r²SCAN+rVV10": 0.01, "rev-vdW-DF2": 0.13, "optB88-vdW": -0.03}, {"member": "pyridine", "note": "Ru(EtCp)₂ → C₁₄H₁₇Ru* + H*, by C–H scission. Somewhere on its path inhibitors have moved across the face, with no barrier calculated for that.", "r²SCAN+rVV10": 0.3, "rev-vdW-DF2": 0.33, "optB88-vdW": 0.08}]}]}